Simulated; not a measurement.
{"formula": "RaGd2F8", "space_group": "C2/m", "property": "magnetic ground state among collinear orders", "method": {"name": "r²SCAN", "program": "dft", "known_error": "On compounds whose moments are Gd's in our tests, it told rightly whether a magnet has a net moment or is an antiferromagnet in 74 of 88, and gave a net moment to 14 of the 68 antiferromagnets."}, "notes": ["The moments are spins alone, and a site's is that within a sphere whose radius is about 0.4 of its atom's shortest bond.", "The values with spin–orbit coupling rest on a further run, with no atom moved and the spins started along c. All the others leave it out.", "Nearly all the compounds of Ra from which the hull is built are copies of like elements' compounds, so a missing competing phase is likelier than usual.", "The gap of a halide in r²SCAN is typically 25 to 35% too narrow, by our tests.", "With spin–orbit coupling a gap in r²SCAN is usually too narrow, so it needn't be nearer the real one than the gap without."], "caution": "Some of these results are doubtful; see the notes after them.", "values": {"magnetic_order": "ferromagnetic", "kind_of_order_is_decided_in_this_method": false, "net_moment_μB_per_formula_unit": 14.0, "magnetisation_T": 0.99, "site_moments_μB": {"Gd": 6.87}, "with_spin_orbit": {"sizes_of_spin_moments_μB": {"Gd": 6.84}, "net_spin_moment_μB_per_formula_unit": 13.94}, "without_it_on_the_same_k_points": {"sizes_of_spin_moments_μB": {"Gd": 6.87}, "net_spin_moment_μB_per_formula_unit": 14.0}, "list_of_orders": [{"order": "spins opposed in all of the Gd–Gd pairs at 3.78 Å, none at 3.90 Å and all at 4.36 Å", "energy_meV_per_magnetic_atom": -0.2}, {"order": "spins opposed in all of the Gd–Gd pairs at 3.78 Å, half at 3.90 Å and all at 4.36 Å", "energy_meV_per_magnetic_atom": -0.1}, {"order": "spins opposed in all of the Gd–Gd pairs at 3.78 Å, none at 3.90 Å and none at 4.36 Å", "energy_meV_per_magnetic_atom": -0.1}, {"order": "spins opposed in none of the Gd–Gd pairs at 3.78 Å, none at 3.90 Å and all at 4.36 Å", "energy_meV_per_magnetic_atom": -0.1}, {"order": "parallel spins", "energy_meV_per_magnetic_atom": 0}]}, "structure": {"cell": {"a": 7.122, "b": 10.763, "c": 4.358, "beta": 99.4}, "sites": [["Ra", "2a", 0, 0, 0], ["Gd", "4h", 0, 0.3244, 0.5], ["F", "4g", 0, 0.2604, 0], ["F", "4i", 0.3933, 0, 0.2246], ["F", "8j", 0.1865, 0.1408, 0.5593]], "relaxed_in": "r²SCAN", "starting_structure": "a guess, made by putting other elements into another crystal's structure, with its cell estimated from like compounds, by learned potentials and a fit to DFT's volumes"}, "ground_state": {"method": "r²SCAN", "program": "dft", "energy_above_hull_meV_per_atom": 0}, "notes_on_the_results": {"notes": ["By their coarse meshes of k-points, the list's energies can be several meV off.", "The lowest orders that were compared lie within 1 meV per magnetic atom of each other, so in this method the crystal would order only below about 10 K, if at all, unless other pairs of spins couple more strongly.", "The magnetic order is undecided, since the lowest states are too close to rank with confidence. One of them has opposed spins and no net moment, and the values are for another. The pairs that F bridges at over 140° are Gd–F–Gd at 4.36 Å (145°).", "This is the lowest state found from 12 collinear starts. The list's distances and energies, per Gd, are from rougher runs with fewer k-points, on the structure relaxed from parallel spins. The differences below zero are too small for those runs to tell, and the lowest had no final run. The gap depends on the order: in r²SCAN and on the same k-points, another state, with opposed spins and no net moment, has a gap that is 0.14 eV wider. The list leaves out further states, from −0.1 up."]}}